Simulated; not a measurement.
{"material": "Pnma Ca₂SiO₄(100) on C2/m ZnV₂O₆(001)", "family": "junctions of semiconductors and insulators", "design": {"substrate": "ZnV2O6", "film": "Ca2SiO4", "fit": 1}, "method": "One abrupt interface between two stoichiometric slabs in vacuum, at 0 K, with the film strained to the substrate. Indices are on the axes of each space group's standard setting. Each crystal was relaxed beforehand in r²SCAN+rVV10 in VASP. The learned potential PET-MAD ranked its faces and endings, and with D3 chose the arrangement, and but for magnetic metals and some other magnets set the film's thinning and inner displacements and each slab's far face, which DFT holds as they are. r²SCAN+rVV10 in our DFT code (PAW, 480 eV, dipole correction) relaxed up to 6 Å on each side of the interface, and the same atoms of each slab alone, for up to three pairs of endings. The values are those of the pair with the highest work of separation less the cost of its two cuts, which is the potential's less what the bare slabs gain in DFT. Band edges are those of the unstrained bulk crystals in HSE06, plus any spin–orbit shift from r²SCAN in VASP, lined up by the atoms' potentials in each slab's middle, and followed to the interface along any field there.", "check_against_measurements": {"summary": "The valence offsets were compared with published measurements on 103 pairs, whatever face was measured, and the conduction offsets on 40, many of them derived from measured gaps. They were 0.91 and 0.93 eV off (root mean square). Half of the valence offsets were within 0.38 eV, but 19 missed by over 1 eV, and the worst by 3.9 eV. Sorted afterwards, those with a face that is said to be made neutral by a partly filled plane, or with a warning of a field, did no better than predicting no change, and those with a gap of over 6 eV were about 1.2 eV off. The work and the dipole are unchecked. About a fifth of the library was added after this comparison: most of its magnets, ordered alloys and semimetals, every crystal of over 24 atoms, and those with Pr, Nd or a noble gas.", "properties": {"valence offset": {"bar": "missed, with a mean error in a change of 0.92 eV, against a bar of 0.35 and 1.76 for predicting no change", "least_change_taken_as_resolved": "0.95 eV"}, "conduction offset": {"bar": "missed, with a mean error in a change of 0.70 eV, against a bar of 0.35 and 1.42 for predicting no change", "least_change_taken_as_resolved": "0.95 eV"}}}, "known_limit": "Our DFT code often warns that a k-mesh, which is shifted off Γ, lacks the crystal's symmetry. For 107 bulk crystals with that warning, the HSE06 gaps were within 0.1 eV of VASP's. Its effect on the slabs is untested.", "warnings": ["Only those faces of Ca₂SiO₄ that have small cells were tried, so it may have one of lower energy.", "Nothing tests how far the two crystals would react in time, or whether this interface could be grown. Other faces, endings or oxygen contents can give very different values."], "caution": "Some of these results are doubtful; see the notes after them.", "substrate": {"formula": "ZnV2O6", "space_group": "C2/m", "lattice_lengths_A": [9.21, 3.495, 6.505], "face": "(001)", "cells_in_the_ending": 1, "outer_planes_before_relaxing": "O, V at 0.5 Å, O at 0.9 Å, O at 2.0 Å", "on_the_relaxed_bare_face": "each element's outermost atom lies at a depth of 0.0 Å for O, 0.6 Å for V and 2.8 Å for Zn", "hse06_gap_eV": 3.58, "r2scan_rvv10_gap_without_spin_orbit_coupling_eV": 2.41, "spin_orbit_coupling_included": true, "bare_ionisation_energy_eV": 7.69, "bare_electron_affinity_eV": 4.1}, "film": {"formula": "Ca2SiO4", "space_group": "Pnma", "lattice_lengths_A": [11.174, 6.745, 5.072], "face": "(100)", "cells_in_the_ending": 1, "outer_planes_before_relaxing": "Ca, O₂ at 0.6 Å, SiO at 1.4 Å, O at 2.0 Å", "on_the_relaxed_bare_face": "each element's outermost atom lies at a depth of 0.0 Å for Ca, 0.4 Å for O and 1.1 Å for Si", "note": "The lattice lengths are the unstrained crystal's, and the bare levels the strained film's.", "hse06_gap_eV": 5.93, "r2scan_rvv10_gap_without_spin_orbit_coupling_eV": 4.7, "spin_orbit_coupling_included": false, "bare_ionisation_energy_eV": 5.19, "bare_electron_affinity_eV": -0.74}, "fit": "2 cells of Ca₂SiO₄(100) on 4 of ZnV₂O₆(001), with [001] along [1-10], in 64.4 Å² and 256 atoms; the film is strained by −2.8% and −3.2% in the plane and +3.3% along its normal", "values": {"valence_offset_eV": 0.18, "conduction_offset_eV": 2.52, "work_of_separation_J_per_m2": 1.31, "shortest_distance_across_A": 1.82, "interface_dipole_eV": -2.32, "alignment": "staggered (type II), with the lower conduction edge in ZnV₂O₆ and the higher valence edge in Ca₂SiO₄"}, "standard_errors": {}, "definitions": {"valence_offset_eV": "The film's valence edge less the substrate's.", "conduction_offset_eV": "The film's conduction edge less the substrate's.", "work_of_separation_J_per_m2": "The energy to part the interface into two relaxed slabs, with the film still strained.", "shortest_distance_across_A": "The shortest distance between an atom of the substrate and one of the film.", "interface_dipole_eV": "How far joining raises the film's levels against the substrate's, from where a common vacuum level puts them."}, "search": ["the learned potential PET-MAD, with D3's dispersion, relaxed 32 placings, and has a work of separation of 1.34 J/m² for this one", "ZnV₂O₆ ends, before relaxing and in one cell of its face, in O, V at 0.5 Å, O at 0.9 Å, O at 2.0 Å", "Ca₂SiO₄ ends, before relaxing and in one cell of its face, in Ca, O₂ at 0.6 Å, SiO at 1.4 Å, O at 2.0 Å"], "other_endings": [], "bonding": "shortest distance across 1.82 Å (O–V, the film's atom first); contacts within 1.17 times their covalent radii and 0.7 Å of both atoms' shortest: O–V 3.1 per nm² at 1.82–1.89 Å, Ca–O 10.9 per nm² at 2.24–2.78 Å, Ca–V 3.1 per nm² at 3.12–3.18 Å", "structure": {"cell_A": [[1.748, 4.605, 0.0], [-12.234, 4.605, 0.0], [0.0, 0.0, 60.48]], "symbols": "O V O O Zn O O V O O V O O Zn O O V O O V O O Zn O O V O O V O O Zn O O V O O V O O Zn O O V O O V O O Zn O O V O O V O O Zn O O V O O V O O Zn O O V O O V O O Zn O O V O O V O O Zn O O V O O V O O Zn O O V O O V O O Zn O O V O O V O O Zn O O V O O V O O Zn O O V O O V O O Zn O O V O O V O O Zn O O V O Ca O O Si O O Ca Ca O O Si O O Ca Ca O O Si O O Ca Ca O O Si O O Ca Ca O O Si O O Ca Ca O O Si O O Ca Ca O O Si O O Ca Ca O O Si O O Ca Ca O O Si O O Ca Ca O O Si O O Ca Ca O O Si O O Ca Ca O O Si O O Ca Ca O O Si O O Ca Ca O O Si O O Ca Ca O O Si O O Ca Ca O O Si O O Ca", "substrate_atoms": 144, "positions_from_the_learned_potential_A": [[-8.74, 3.44, 6.96], [-8.73, 8.27, 7.59], [-6.99, 5.23, 8.08], [-8.73, 7.35, 8.98], [-6.99, 6.27, 9.73], [-8.74, 5.07, 10.4], [-6.99, 7.21, 11.44], [-8.74, 4.25, 11.84], [-10.49, 4.49, 12.37], [-8.74, 5.9, 13.13], [-6.99, 6.15, 13.64], [-6.99, 7.8, 14.04], [-6.99, 5.33, 15.1], [-8.74, 4.15, 15.75], [-8.74, 7.58, 16.39], [-8.74, 5.11, 17.46], [-8.74, 6.76, 17.85], [-6.99, 7.01, 18.36], [-8.74, 8.43, 19.12], [-8.74, 4.08, 19.64], [-8.74, 5.72, 20.03], [-6.99, 7.86, 21.09], [-8.74, 6.68, 21.74], [-6.99, 5.5, 22.39], [-8.74, 7.64, 23.45], [-6.99, 4.68, 23.84], [-8.74, 4.94, 24.36], [-6.99, 6.38, 25.1], [-8.73, 6.63, 25.62], [-8.71, 8.23, 26.1], [-8.7, 5.78, 27.07], [-6.86, 4.78, 27.65], [-8.23, 3.67, 28.5], [-6.68, 5.8, 29.55], [-6.91, 7.4, 29.85], [-8.69, 7.64, 29.1], [-5.24, 3.44, 6.96], [-6.99, 3.67, 7.59], [-3.49, 5.23, 8.08], [-6.99, 2.74, 8.98], [-3.5, 6.27, 9.73], [-5.24, 5.07, 10.4], [-5.24, 2.61, 11.44], [-5.24, 4.25, 11.84], [-6.99, 4.49, 12.37], [-5.24, 5.9, 13.13], [-3.5, 6.15, 13.64], [-5.24, 3.2, 14.04], [-3.5, 5.33, 15.1], [-5.24, 4.15, 15.75], [-6.99, 2.98, 16.39], [-5.24, 5.11, 17.46], [-5.24, 6.76, 17.85], [-5.24, 2.41, 18.36], [-6.99, 3.82, 19.12], [-5.24, 4.08, 19.64], [-5.24, 5.72, 20.03], [-5.24, 3.25, 21.09], [-5.24, 6.68, 21.74], [-3.5, 5.5, 22.39], [-6.99, 3.04, 23.45], [-3.5, 4.68, 23.84], [-5.24, 4.94, 24.36], [-3.5, 6.36, 25.08], [-5.23, 6.65, 25.57], [-6.97, 3.67, 25.95], [-5.24, 5.82, 27.04], [-3.66, 4.58, 27.78], [-5.38, 3.43, 28.32], [-3.86, 5.58, 29.54], [-5.52, 2.63, 29.78], [-6.93, 3.18, 30.66], [-10.49, 8.05, 6.96], [0.0, 3.67, 7.59], [-10.48, 5.23, 8.08], [0.0, 2.74, 8.98], [-10.49, 6.27, 9.73], [0.0, 0.46, 10.4], [-10.48, 7.21, 11.44], [-10.48, 8.85, 11.84], [-0.0, 4.49, 12.37], [-0.0, 1.29, 13.13], [-10.49, 6.15, 13.64], [-10.49, 7.8, 14.04], [-10.49, 5.33, 15.1], [-10.49, 8.76, 15.75], [-0.0, 2.98, 16.39], [-0.0, 0.51, 17.46], [0.0, 2.15, 17.85], [-10.49, 7.01, 18.36], [-0.0, 3.82, 19.12], [-10.49, 8.68, 19.64], [0.0, 1.12, 20.03], [-10.49, 7.86, 21.09], [-0.0, 2.08, 21.74], [-10.49, 5.5, 22.39], [-0.0, 3.04, 23.45], [-10.49, 4.68, 23.84], [-0.0, 0.33, 24.36], [-10.48, 6.37, 25.13], [0.03, 1.89, 25.77], [-0.07, 3.52, 26.19], [0.19, 1.07, 27.18], [-10.28, 4.66, 27.8], [0.82, 3.49, 29.06], [-10.43, 5.6, 29.59], [-10.21, 7.22, 29.78], [-1.21, 2.46, 31.14], [-1.75, 3.44, 6.96], [-3.49, 3.67, 7.59], [0.0, 5.23, 8.08], [-3.49, 2.74, 8.98], [-1.75, 1.67, 9.73], [-1.75, 5.07, 10.4], [-1.75, 2.61, 11.44], [-1.75, 4.25, 11.84], [-3.5, 4.49, 12.37], [-1.75, 5.9, 13.13], [-1.75, 1.55, 13.64], [-1.75, 3.2, 14.04], [-1.75, 0.73, 15.1], [-1.75, 4.15, 15.75], [-3.5, 2.98, 16.39], [-1.75, 5.11, 17.46], [-3.5, 2.15, 17.85], [-1.75, 2.41, 18.36], [-3.5, 3.82, 19.12], [-1.75, 4.08, 19.64], [-1.75, 5.72, 20.03], [-1.75, 3.25, 21.09], [-3.5, 2.08, 21.74], [-1.75, 0.9, 22.39], [-3.5, 3.04, 23.45], [0.0, 4.68, 23.84], [-1.75, 4.94, 24.36], [-1.75, 1.63, 25.27], [-3.51, 1.94, 25.67], [-3.51, 3.57, 26.06], [-1.94, 5.7, 27.11], [-0.58, 4.32, 27.89], [-2.18, 3.33, 28.6], [-0.8, 5.43, 29.55], [-2.45, 2.42, 30.02], [-4.04, 3.09, 30.61], [-9.92, 5.16, 53.52], [-5.25, 4.41, 53.11], [-7.81, 5.39, 53.1], [-6.75, 4.33, 52.43], [-7.32, 2.83, 52.34], [-10.28, 4.22, 51.65], [-7.49, 6.86, 51.26], [-4.51, 5.74, 51.27], [-6.53, 4.89, 50.87], [-9.49, 6.31, 50.16], [-10.06, 4.81, 50.11], [-11.52, 4.65, 49.4], [-9.08, 3.73, 49.39], [-6.88, 3.98, 48.76], [-9.08, 7.41, 48.05], [-5.15, 4.88, 47.38], [-7.59, 5.78, 47.37], [-6.13, 5.96, 46.64], [-7.3, 2.86, 46.65], [-8.73, 8.31, 45.94], [-8.41, 4.55, 45.52], [-5.35, 3.4, 45.52], [-6.34, 5.41, 45.09], [-9.52, 6.25, 44.39], [-8.94, 7.75, 44.4], [-9.92, 8.84, 43.66], [-7.49, 7.93, 43.66], [-6.0, 6.3, 42.98], [-9.93, 5.15, 42.28], [-5.3, 4.48, 41.6], [-7.74, 5.38, 41.6], [-6.76, 4.3, 40.87], [-7.34, 2.8, 40.88], [-10.28, 4.26, 40.17], [-7.54, 6.86, 39.75], [-4.48, 5.71, 39.75], [-6.54, 4.85, 39.32], [-9.48, 6.31, 38.62], [-10.06, 4.81, 38.63], [-11.52, 4.64, 37.89], [-9.08, 3.73, 37.89], [-6.89, 3.96, 37.21], [-8.97, 7.41, 36.48], [-5.18, 4.96, 35.98], [-7.67, 5.72, 35.83], [-6.22, 5.91, 35.13], [-7.43, 2.83, 35.14], [-8.77, 8.13, 33.9], [-8.24, 4.04, 33.37], [-5.28, 3.32, 34.42], [-6.33, 5.27, 33.61], [-9.37, 5.8, 32.8], [-8.96, 7.3, 32.52], [-10.13, 7.88, 31.48], [-7.58, 7.5, 31.62], [-5.18, 5.08, 31.64], [-3.8, 2.86, 53.52], [-11.36, 6.71, 53.11], [-1.7, 3.08, 53.1], [-0.63, 2.02, 52.43], [-1.2, 0.53, 52.34], [-4.17, 1.92, 51.65], [-1.37, 4.56, 51.26], [-10.63, 8.04, 51.27], [-0.41, 2.58, 50.87], [-3.37, 4.01, 50.16], [-3.94, 2.51, 50.11], [-5.4, 2.35, 49.4], [-2.96, 1.43, 49.39], [-0.76, 1.68, 48.76], [-2.96, 5.11, 48.05], [0.97, 2.58, 47.38], [-1.47, 3.48, 47.37], [-0.01, 3.66, 46.64], [-1.18, 0.56, 46.65], [-2.61, 6.0, 45.94], [-2.29, 2.25, 45.52], [-11.47, 5.7, 45.52], [-0.23, 3.11, 45.09], [-3.41, 3.95, 44.39], [-2.82, 5.45, 44.4], [-3.8, 6.53, 43.66], [-1.37, 5.63, 43.66], [0.12, 4.0, 42.98], [-3.81, 2.85, 42.28], [0.82, 2.18, 41.6], [-1.62, 3.08, 41.6], [-0.64, 2.0, 40.87], [-1.22, 0.5, 40.88], [-4.16, 1.96, 40.17], [-1.42, 4.56, 39.75], [-10.6, 8.01, 39.75], [-0.42, 2.55, 39.32], [-3.36, 4.01, 38.62], [-3.95, 2.51, 38.63], [-5.4, 2.33, 37.89], [-2.97, 1.43, 37.89], [-0.78, 1.66, 37.21], [-2.89, 5.03, 36.55], [-11.13, 7.18, 35.92], [-1.31, 3.51, 35.82], [0.17, 3.68, 35.12], [-0.97, 0.57, 35.11], [-2.33, 6.12, 34.7], [-2.08, 2.37, 33.81], [-11.18, 5.69, 34.14], [0.08, 3.1, 33.59], [-3.49, 4.1, 33.29], [-2.76, 5.54, 33.22], [-3.86, 6.58, 32.61], [-1.39, 5.53, 32.39], [0.06, 4.28, 31.46]], "relaxed_positions_A": [[-8.74, 3.44, 6.96], [-8.73, 8.27, 7.59], [-6.99, 5.23, 8.08], [-8.73, 7.35, 8.98], [-6.99, 6.27, 9.73], [-8.74, 5.07, 10.4], [-6.99, 7.21, 11.44], [-8.74, 4.25, 11.84], [-10.49, 4.49, 12.37], [-8.74, 5.9, 13.13], [-6.99, 6.15, 13.64], [-6.99, 7.8, 14.04], [-6.99, 5.33, 15.1], [-8.74, 4.15, 15.75], [-8.74, 7.58, 16.39], [-8.74, 5.11, 17.46], [-8.74, 6.76, 17.85], [-6.99, 7.01, 18.36], [-8.74, 8.43, 19.12], [-8.74, 4.08, 19.64], [-8.74, 5.72, 20.03], [-6.99, 7.86, 21.09], [-8.74, 6.68, 21.74], [-6.99, 5.5, 22.39], [-8.74, 7.64, 23.45], [-6.99, 4.68, 23.84], [-8.74, 4.94, 24.36], [-6.99, 6.38, 25.09], [-8.73, 6.63, 25.63], [-8.7, 8.24, 26.1], [-8.69, 5.77, 27.06], [-6.85, 4.77, 27.68], [-8.24, 3.66, 28.49], [-6.68, 5.79, 29.56], [-6.91, 7.39, 29.85], [-8.69, 7.61, 29.1], [-5.24, 3.44, 6.96], [-6.99, 3.67, 7.59], [-3.49, 5.23, 8.08], [-6.99, 2.74, 8.98], [-3.5, 6.27, 9.73], [-5.24, 5.07, 10.4], [-5.24, 2.61, 11.44], [-5.24, 4.25, 11.84], [-6.99, 4.49, 12.37], [-5.24, 5.9, 13.13], [-3.5, 6.15, 13.64], [-5.24, 3.2, 14.04], [-3.5, 5.33, 15.1], [-5.24, 4.15, 15.75], [-6.99, 2.98, 16.39], [-5.24, 5.11, 17.46], [-5.24, 6.76, 17.85], [-5.24, 2.41, 18.36], [-6.99, 3.82, 19.12], [-5.24, 4.08, 19.64], [-5.24, 5.72, 20.03], [-5.24, 3.25, 21.09], [-5.24, 6.68, 21.74], [-3.5, 5.5, 22.39], [-6.99, 3.04, 23.45], [-3.5, 4.68, 23.84], [-5.24, 4.94, 24.36], [-3.5, 6.35, 25.08], [-5.24, 6.66, 25.57], [-6.97, 3.68, 25.96], [-5.25, 5.82, 27.04], [-3.67, 4.57, 27.78], [-5.38, 3.43, 28.31], [-3.86, 5.57, 29.54], [-5.51, 2.61, 29.78], [-6.93, 3.18, 30.64], [-10.49, 8.05, 6.96], [0.0, 3.67, 7.59], [-10.48, 5.23, 8.08], [0.0, 2.74, 8.98], [-10.49, 6.27, 9.73], [0.0, 0.46, 10.4], [-10.48, 7.21, 11.44], [-10.48, 8.85, 11.84], [0.0, 4.49, 12.37], [0.0, 1.29, 13.13], [-10.49, 6.15, 13.64], [-10.49, 7.8, 14.04], [-10.49, 5.33, 15.1], [-10.49, 8.76, 15.75], [0.0, 2.98, 16.39], [0.0, 0.51, 17.46], [0.0, 2.15, 17.85], [-10.49, 7.01, 18.36], [0.0, 3.82, 19.12], [-10.49, 8.68, 19.64], [0.0, 1.12, 20.03], [-10.49, 7.86, 21.09], [0.0, 2.08, 21.74], [-10.49, 5.5, 22.39], [0.0, 3.04, 23.45], [-10.49, 4.68, 23.84], [0.0, 0.33, 24.36], [-10.48, 6.36, 25.14], [0.03, 1.89, 25.78], [-0.07, 3.52, 26.2], [0.19, 1.06, 27.19], [-10.27, 4.65, 27.82], [0.83, 3.46, 29.05], [-10.42, 5.57, 29.6], [-10.21, 7.2, 29.79], [-1.19, 2.47, 31.12], [-1.75, 3.44, 6.96], [-3.49, 3.67, 7.59], [0.0, 5.23, 8.08], [-3.49, 2.74, 8.98], [-1.75, 1.67, 9.73], [-1.75, 5.07, 10.4], [-1.75, 2.61, 11.44], [-1.75, 4.25, 11.84], [-3.5, 4.49, 12.37], [-1.75, 5.9, 13.13], [-1.75, 1.55, 13.64], [-1.75, 3.2, 14.04], [-1.75, 0.73, 15.1], [-1.75, 4.15, 15.75], [-3.5, 2.98, 16.39], [-1.75, 5.11, 17.46], [-3.5, 2.15, 17.85], [-1.75, 2.41, 18.36], [-3.5, 3.82, 19.12], [-1.75, 4.08, 19.64], [-1.75, 5.72, 20.03], [-1.75, 3.25, 21.09], [-3.5, 2.08, 21.74], [-1.75, 0.9, 22.39], [-3.5, 3.04, 23.45], [0.0, 4.68, 23.84], [-1.75, 4.94, 24.36], [-1.75, 1.62, 25.27], [-3.51, 1.94, 25.68], [-3.51, 3.57, 26.05], [-1.95, 5.69, 27.11], [-0.58, 4.31, 27.91], [-2.19, 3.31, 28.59], [-0.8, 5.42, 29.56], [-2.45, 2.41, 30.02], [-4.04, 3.09, 30.6], [-9.91, 5.18, 53.54], [-5.24, 4.43, 53.13], [-7.81, 5.4, 53.12], [-6.74, 4.34, 52.45], [-7.31, 2.85, 52.36], [-10.28, 4.23, 51.67], [-7.48, 6.87, 51.28], [-4.5, 5.76, 51.29], [-6.52, 4.9, 50.89], [-9.48, 6.33, 50.18], [-10.05, 4.83, 50.13], [-11.51, 4.67, 49.42], [-9.07, 3.74, 49.42], [-6.88, 4.0, 48.78], [-9.07, 7.43, 48.07], [-5.15, 4.89, 47.4], [-7.58, 5.8, 47.39], [-6.12, 5.98, 46.66], [-7.29, 2.88, 46.67], [-8.72, 8.32, 45.96], [-8.4, 4.57, 45.54], [-5.35, 3.42, 45.54], [-6.34, 5.43, 45.11], [-9.52, 6.27, 44.41], [-8.94, 7.77, 44.42], [-9.92, 8.85, 43.68], [-7.48, 7.95, 43.68], [-5.99, 6.32, 43.0], [-9.92, 5.17, 42.31], [-5.3, 4.5, 41.62], [-7.73, 5.4, 41.62], [-6.75, 4.32, 40.89], [-7.33, 2.82, 40.9], [-10.27, 4.27, 40.2], [-7.53, 6.88, 39.77], [-4.47, 5.73, 39.77], [-6.54, 4.87, 39.34], [-9.48, 6.33, 38.64], [-10.06, 4.83, 38.65], [-11.51, 4.65, 37.92], [-9.08, 3.74, 37.91], [-6.89, 3.98, 37.23], [-8.97, 7.41, 36.53], [-5.18, 4.97, 35.98], [-7.68, 5.73, 35.83], [-6.22, 5.92, 35.13], [-7.43, 2.84, 35.14], [-8.76, 8.13, 33.9], [-8.23, 4.05, 33.39], [-5.27, 3.33, 34.43], [-6.33, 5.28, 33.61], [-9.38, 5.81, 32.78], [-8.96, 7.31, 32.52], [-10.12, 7.89, 31.47], [-7.58, 7.5, 31.61], [-5.17, 5.08, 31.66], [-3.8, 2.88, 53.54], [-11.36, 6.73, 53.13], [-1.69, 3.1, 53.12], [-0.62, 2.04, 52.45], [-1.2, 0.55, 52.36], [-4.16, 1.93, 51.67], [-1.36, 4.57, 51.28], [-10.62, 8.06, 51.29], [-0.41, 2.6, 50.89], [-3.37, 4.03, 50.18], [-3.94, 2.53, 50.13], [-5.39, 2.36, 49.42], [-2.96, 1.44, 49.42], [-0.76, 1.69, 48.78], [-2.96, 5.13, 48.07], [0.97, 2.59, 47.4], [-1.46, 3.5, 47.39], [-0.01, 3.67, 46.66], [-1.17, 0.57, 46.67], [-2.6, 6.02, 45.96], [-2.29, 2.27, 45.54], [-11.46, 5.72, 45.54], [-0.22, 3.12, 45.11], [-3.4, 3.96, 44.41], [-2.82, 5.47, 44.42], [-3.8, 6.55, 43.68], [-1.36, 5.64, 43.68], [0.13, 4.02, 43.0], [-3.8, 2.87, 42.31], [0.82, 2.19, 41.62], [-1.61, 3.1, 41.62], [-0.63, 2.02, 40.89], [-1.22, 0.51, 40.9], [-4.16, 1.97, 40.2], [-1.41, 4.57, 39.77], [-10.59, 8.03, 39.77], [-0.42, 2.57, 39.34], [-3.36, 4.03, 38.64], [-3.94, 2.52, 38.65], [-5.4, 2.35, 37.92], [-2.96, 1.44, 37.91], [-0.77, 1.67, 37.23], [-2.89, 5.05, 36.58], [-11.12, 7.2, 35.92], [-1.3, 3.53, 35.82], [0.18, 3.69, 35.13], [-0.97, 0.59, 35.1], [-2.34, 6.12, 34.69], [-2.08, 2.38, 33.83], [-11.16, 5.7, 34.17], [0.09, 3.11, 33.59], [-3.48, 4.11, 33.26], [-2.76, 5.55, 33.2], [-3.85, 6.6, 32.59], [-1.38, 5.56, 32.38], [0.07, 4.29, 31.48]], "largest_force_eV_per_A": 0.009}, "notes_on_the_results": {"warnings": ["The joined cell has rearranged, moving an atom of O in ZnV₂O₆ by 1.5 Å and an atom of Ca in Ca₂SiO₄ by 1.5 Å, and another search could end elsewhere.", "The crystals have begun to react or mix, and the values include that. These atoms have lost at least half of their shortest bonds to their own crystal, and are bonded to the other: 1 O of ZnV₂O₆ (from V to Ca)."]}, "run_times": ["structure search with the learned potential PET-MAD and D3 (256 atoms): 720 s on 16 vCPUs (AMD EPYC).", "r²SCAN+rVV10 potentials and edges of a bulk crystal in our DFT code, 2 runs (9 to 28 atoms): 8 to 15 s each on 16 vCPUs (AMD EPYC).", "HSE06 band edges of a bulk crystal in our DFT code (9 atoms): 9 s on 16 vCPUs (AMD EPYC).", "HSE06 band edges of a bulk crystal in our DFT code (28 atoms): 21 s on 60 vCPUs (AMD EPYC).", "r²SCAN+rVV10 relaxation of a slab in our DFT code, 3 runs (112 to 256 atoms): 189 to 1,549 s each on 16 vCPUs (Intel Xeon).", "r²SCAN+rVV10 single point of a slab in our DFT code, 3 runs (112 to 256 atoms): 86 to 955 s each on 16 vCPUs (Intel Xeon)."]}